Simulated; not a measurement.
{"film": "amorphous In–Ga–Zn oxide (In:Ga:Zn = 2:1:3)", "defect": "one H in an oxygen vacancy", "series": "Single H atoms in oxygen vacancies in amorphous In–Ga–Zn oxide (In:Ga:Zn = 2:1:3), from site to site", "method": "Plane-wave PAW DFT in our DFT code, at the one k-point (¼, ¼, ¼) and at the film's own fixed lattice. r²SCAN found the structures, with the middle of a smooth cutoff at 330 eV in the searches and then at 540 eV. HSE06, DD-PBE0 and HISS are single points at those structures, at 510 eV. DD-PBE0 has 1/ε∞ = 0.26 of exact exchange, by the film's calculated ε∞, and HISS is a double range-separated hybrid. An even number of electrons was relaxed without spin, and then tested for a lower magnetic state in r²SCAN, but in the hybrids only at saddles with a narrow gap. \"HSE06, relaxed\" is no single point, but has each structure converged again in HSE06. At each charge DFT relaxed starting structures about the site, and for a full shell that stayed there a learned potential proposed more. The lowest form at the site was taken, which needn't be the lowest in the cell. Where hops were searched, it then settled, step by step, into any lower minimum that it reaches with its electrons kept, either over less than 0.2 eV or, if that minimum is no hop away, by a way no higher than its lowest hop. Values are for the settled form unless they say otherwise. Only forms with the H on metal were searched, and a hydroxyl beside trapped electrons may lie lower. Further electrons count as the defect's if a metal within 4.2 Å of the H has a good share of them, so their trap may be a new bond beside it. Some starts at −1 moved metals or an O by 1 to 3 Å to make room for one, and how fast such a form arises is unknown. The learned potential followed up only the first round of those starts, and only where that gave a new or lower form. A hop moves an O or H by over 1.5 Å to another site, or changes what an H is bonded to. It keeps any trapped electrons at every minimum and saddle on its way, and in r²SCAN has a barrier back of at least 0.15 eV. Its barrier is r²SCAN's highest saddle over the start, with no zero-point energy or correction for images. Where it has several, those within 0.1 eV of that one were tested too, and some lower ones, as where its prefactor is large. Its rate adds the waiting time over any of them that lengthens the wait by a quarter or more in some method. An untested one may still be the slowest. A rate is along that one way, and counts no time in any minimum but the start. A hop's end may fall further. A single hop may be undone, so these aren't the activation energies of diffusion. Climbing-image nudged elastic bands (NEBs) ran towards the likeliest neighbouring minima. A saddle was sought at each hump, and any that converged was relaxed down both sides, until saddles, or NEBs with no hump, joined the two ends, or a few rounds had run. The lowest hops found are given, with each sort of end in turn. Rates are from harmonic transition-state theory with quantum modes and no thermal expansion, times Skodje and Truhlar's tunnelling factor for a parabolic barrier. A prefactor is one saddle's rate divided by exp(−barrier/kT), so it includes the zero-point energy, which the barrier leaves out. Every method's rate has r²SCAN's prefactor, in which any other mode within 15 cm⁻¹ of zero counts as 15. The modes are the whole cell's, at the lower cutoff. Structures and charges are r²SCAN's. In, Ga and Zn count as bonded to O within 2.65, 2.35 and 2.5 Å, and to H within 2.45, 2.2 and 2.25. A bond to O is broken or made if it passes that by 0.15 Å on both sides. Coordinates are in Å from the O, the vacant site, the H or the middle of two H.", "film's_making": "The film is modelled by 7 cubic, periodic and stoichiometric cells of 162 atoms, with no surface and no hydrogen of their own. A learned potential cooled each from a melt, at 10 K/ps from 1,900 to 700 K, at no pressure. 3 more of this film's cells were dropped for beginning to crystallise. r²SCAN relaxed the cells to zero pressure, though a cube keeps a shear stress of about 1 GPa, and aged them: it put a vacancy (neutral, and +2) or a proton at each O, or a hydride beside each metal atom, relaxed, undid that and relaxed again, and kept any form that was over 0.04 eV lower with no O–O or metal–metal bond. A wider search can still find lower ones. A sputtered or ALD film isn't made so, and its structure may differ.", "known_errors": "At 34 sites r²SCAN's search was repeated with twice the effort and another seed. Of their 50 lowest barriers, 37 stayed within 0.05 eV. The rest moved by a median of 24%, and three several-fold, mostly as the defect began in another form. At the full cutoff and with opposite finite differences, 12 hops' r²SCAN prefactors moved by 0.08 of a decade (root mean square; 20%), but the harmonic approximation itself wasn't tested. Converged again in cells eight times as large, in r²SCAN at the lower cutoff, 61 barriers moved by 0.10 eV (root mean square; 12% of their mean), and most where the defect rearranges the film widely. Nine more had saddles whose filled level lay over r²SCAN's conduction edge or within 0.3 eV of it, and at least four of those ionised. Even with their electrons kept at the defect, the nine fell by 25% on average (17% in HSE06 at those structures), and two by over 75%. At the same structures, 31 r²SCAN barriers differed in VASP by 0.05 eV (root mean square; 6%). Against the RPA at the same structures, 36 barriers of defects with H were on average 12% lower in r²SCAN, and 7 to 8% in HSE06 and DD-PBE0, while HISS's scattered by 12%. For 24 of bare vacancies, the root mean square difference was 5% in HSE06 and DD-PBE0, 10% in r²SCAN and 14% in HISS.", "lab_check": "We found no measured barrier or rate that is known to be this defect's, so these values are unchecked. Models of films' anneals and transistors' drift that were built on like calculations have missed their tests against measurements.", "cell": {"atoms": "In24 Ga12 Zn36 O90", "side_Å": 12.56, "film's_density_g/cm³": 6.06}, "site": "cell 1, site 143 (InZn2), an O that was chosen at random, apart from its cell's others", "charges": [{"charge": "+1", "start": {"vacant_O_site_in_the_perfect_film": {"its_metals_(and_how_many_O_each_has)": "Zn at 1.85 Å (3 O), Zn at 2.10 Å (5 O), In at 2.15 Å (6 O)", "Bader_charge_e": -1.26, "electron's_potential_energy_over_the_mean_at_O_eV": -0.0}, "hydrogen_is": "H on metal", "hydrogen": [{"nearest_O_Å": 2.745, "its_metals": "Zn at 1.59 Å (3 O), Zn at 1.84 Å (4 O)", "Bader_charge_e": -0.41}]}, "search": "52 relaxations at neighbouring places, 29 NEBs and 37 saddles", "ionising": "It can give electrons to the conduction band, as it becomes a hydroxyl. In r²SCAN the lowest such way found has its top 1.15 eV over the start. That is only an upper bound, and has no rate, since the band lies well over its true edge at this k-point.", "hops": [{"hop": "H moves among the metals", "saddles_on_the_way": 2, "H_moves_Å": [1.89], "film's_change": {"furthest_move": "O by 1.68 Å", "move_over_0.5_Å": "2 O and 1 Zn", "bonds_broken": "2 In–O and 2 Zn–O", "bonds_made": "3 Zn–O"}, "saddle": {"its_unstable_mode_moves_most": "O", "hydrogen": [{"nearest_O_Å": 2.638, "its_metals": "Zn at 1.64 Å (3 O), Zn at 1.91 Å (4 O)", "Bader_charge_e": -0.41}], "moving_O's_metals": "Zn at 1.91 Å (4 O), In at 2.12 Å (5 O), In at 2.26 Å (5 O)", "atoms_within_3.5_Å_of_the_moving_O_xyz": "O 0.00 0.00 0.00; Zn -0.70 -1.61 -0.73; In 1.42 0.96 1.25; In -0.85 1.07 -1.80; Zn 1.89 -1.57 -0.78; Zn -2.50 0.36 0.63; O -2.27 -0.47 -1.32; O 0.49 2.42 -1.13; O 2.50 -0.92 0.99; H -1.96 1.03 2.02; O 0.59 -2.12 -2.21; O 0.33 2.23 2.53", "imaginary_wavenumber_cm⁻¹": 116}, "end": {"hydrogen_is": "H on metal", "hydrogen": [{"nearest_O_Å": 2.564, "its_metals": "Zn at 1.62 Å (3 O), Zn at 1.66 Å (4 O)", "Bader_charge_e": -0.42}]}, "end_over_the_start_eV": {"r²SCAN": 0.1, "HSE06": 0.09, "DD-PBE0": 0.11, "HISS": 0.22, "HSE06, relaxed": 0.08}, "barrier_eV": {"r²SCAN": 0.33, "HSE06": 0.29, "DD-PBE0": 0.3, "HISS": 0.35, "HSE06, relaxed": 0.29}, "barrier's_range_across_methods": {"eV": 0.06, "percent_of_their_mean": 20}, "repeats": [{"method": "r²SCAN in VASP 6.6.1, with its usual PAW potentials (In_d, Ga_d, Zn, O and H), at 600 eV and at the same k-point and structures. Where a filled level lies within 0.5 eV of the conduction edge, the lower of a singlet and a triplet is taken. A charged cell's PBEsol start warns of BRMIX, as it begins from neutral atoms.", "barrier_eV": 0.33}], "zero-point_change_eV": -0.05, "other_saddles_that_slow_it": [{"over_r²SCAN's_highest_eV": {"r²SCAN": -0.16, "HSE06": -0.18, "DD-PBE0": -0.19, "HISS": -0.25}, "imaginary_wavenumber_cm⁻¹": 84, "zero-point_change_eV": -0.02, "prefactor_THz": {"100 °C": 6.7, "250 °C": 6.3, "400 °C": 6.2}}], "rates": {"100 °C": {"prefactor_THz": 70.0, "log10_of_the_rate_per_second": {"r²SCAN": 9.3, "HSE06": 9.9, "DD-PBE0": 9.7, "HISS": 9.1, "HSE06, relaxed": 9.9}, "range_in_decades": 0.8, "H's_rate_over_D's": 1.1}, "250 °C": {"prefactor_THz": 57.0, "log10_of_the_rate_per_second": {"r²SCAN": 10.4, "HSE06": 10.9, "DD-PBE0": 10.8, "HISS": 10.3, "HSE06, relaxed": 10.9}, "range_in_decades": 0.5, "H's_rate_over_D's": 1.1}, "400 °C": {"prefactor_THz": 52.0, "log10_of_the_rate_per_second": {"r²SCAN": 11.0, "HSE06": 11.4, "DD-PBE0": 11.3, "HISS": 11.0, "HSE06, relaxed": 11.4}, "range_in_decades": 0.4, "H's_rate_over_D's": 1.1}}, "notes": ["Its rates, and H's over D's (in r²SCAN), count the other saddle given too, while the barrier and the prefactor beside them are those of r²SCAN's highest alone. A height over it is from single points at both saddles, as the search left them, with spin tested only at a narrow gap. Relaxed HSE06 takes HSE06's."]}, {"hop": "H moves among the metals", "saddles_on_the_way": 2, "H_moves_Å": [1.52], "film's_change": {"furthest_move": "O by 2.80 Å", "move_over_0.5_Å": "3 O, 1 Zn and 1 In", "bonds_broken": "4 In–O and 2 Zn–O", "bonds_made": "4 In–O and 1 Zn–O"}, "saddle": {"its_unstable_mode_moves_most": "O", "hydrogen": [{"nearest_O_Å": 2.52, "its_metals": "Zn at 1.53 Å (2 O)", "Bader_charge_e": -0.34}], "moving_O's_metals": "Zn at 1.89 Å (4 O), Zn at 2.00 Å (5 O), In at 2.11 Å (6 O), In at 2.55 Å (6 O)", "atoms_within_3.5_Å_of_the_moving_O_xyz": "O 0.00 0.00 0.00; Zn 0.80 -0.20 -1.70; Zn 0.65 0.89 1.67; In -2.05 0.27 0.40; In -0.01 -2.55 0.05; O -1.19 0.17 2.36; O -1.93 -1.89 0.52; O 0.09 2.75 1.10; O 0.43 -2.16 -2.00; O 2.71 -0.71 -1.35; O 2.47 -0.12 1.92; O -0.55 0.23 -3.19; Zn 3.23 -1.17 0.45; O -3.04 0.80 -1.49", "imaginary_wavenumber_cm⁻¹": 61}, "end": {"hydrogen_is": "H on metal", "hydrogen": [{"nearest_O_Å": 2.562, "its_metals": "Zn at 1.54 Å (2 O)", "Bader_charge_e": -0.35}]}, "end_over_the_start_eV": {"r²SCAN": -0.29, "HSE06": -0.23, "DD-PBE0": -0.21, "HISS": -0.05}, "barrier_eV": {"r²SCAN": 0.42, "HSE06": 0.41, "DD-PBE0": 0.42, "HISS": 0.52, "HSE06, relaxed": 0.41}, "barrier's_range_across_methods": {"eV": 0.12, "percent_of_their_mean": 27}, "zero-point_change_eV": -0.06, "other_saddles_that_slow_it": [{"over_r²SCAN's_highest_eV": {"r²SCAN": -0.25, "HSE06": -0.29, "DD-PBE0": -0.3, "HISS": -0.42}, "imaginary_wavenumber_cm⁻¹": 84, "zero-point_change_eV": -0.02, "prefactor_THz": {"100 °C": 6.7, "250 °C": 6.3, "400 °C": 6.2}}], "rates": {"100 °C": {"prefactor_THz": 240.0, "log10_of_the_rate_per_second": {"r²SCAN": 8.6, "HSE06": 8.9, "DD-PBE0": 8.7, "HISS": 7.3, "HSE06, relaxed": 8.9}, "range_in_decades": 1.6, "H's_rate_over_D's": 1.0}, "250 °C": {"prefactor_THz": 210.0, "log10_of_the_rate_per_second": {"r²SCAN": 10.2, "HSE06": 10.4, "DD-PBE0": 10.2, "HISS": 9.3, "HSE06, relaxed": 10.4}, "range_in_decades": 1.1, "H's_rate_over_D's": 1.0}, "400 °C": {"prefactor_THz": 190.0, "log10_of_the_rate_per_second": {"r²SCAN": 11.0, "HSE06": 11.2, "DD-PBE0": 11.1, "HISS": 10.4, "HSE06, relaxed": 11.2}, "range_in_decades": 0.8, "H's_rate_over_D's": 1.0}}, "notes": ["At the end, relaxing in HSE06 led to another structure, with a move of 0.6 Å, so that has no value.", "Its rates, and H's over D's (in r²SCAN), count the other saddle given too, while the barrier and the prefactor beside them are those of r²SCAN's highest alone. A height over it is from single points at both saddles, as the search left them, with spin tested only at a narrow gap. Relaxed HSE06 takes HSE06's."]}, {"hop": "from H on metal to a hydroxyl", "saddles_on_the_way": 3, "H_moves_Å": [2.56], "film's_change": {"furthest_move": "O by 1.04 Å", "move_over_0.5_Å": "5 O, 2 Zn and 1 In", "bonds_broken": "5 Zn–O", "bonds_made": "4 In–O and 3 Zn–O"}, "saddle": {"its_unstable_mode_moves_most": "H", "hydrogen": [{"nearest_O_Å": 1.455, "its_metals": "Zn at 1.74 Å (2 O)", "Bader_charge_e": 0.05}], "atoms_within_3.5_Å_of_the_moving_H_xyz": "H 0.00 0.00 0.00; O 0.74 -0.20 1.23; Zn -0.55 0.15 -1.65; Zn -0.07 2.32 0.21; Zn -1.19 0.11 2.04; O 1.83 1.65 -0.44; Ga 0.75 -2.12 1.25; O -1.31 -1.77 1.53; O -1.47 1.94 1.53; O 0.99 -0.66 -2.68; In 2.67 0.72 1.46; Zn -1.78 -2.64 -0.09; In 2.78 0.38 -1.84; O 0.10 -3.46 0.07", "imaginary_wavenumber_cm⁻¹": 1146}, "end": {"hydrogen_is": "a hydroxyl", "hydrogen": [{"nearest_O_Å": 0.973, "next_O_Å": 1.97, "between_those_O_Å": 2.65, "nearest_O's_metals": "Ga at 2.01 Å (5 O), In at 2.18 Å (6 O), Zn at 2.26 Å (5 O)", "Bader_charge_e": 0.56}], "trapped_electrons": {"of_the_highest_filled_level": "Zn with 2 O has 23% (and gains 0.69 e), Zn with 4 O has 9% (and gains 0.15 e), In with 5 O has 6% (and gains 0.23 e)", "closest_of_those_metals": "Zn–Zn at 2.76 Å, against 2.98 in the perfect film"}}, "end_over_the_start_eV": {"r²SCAN": 0.19, "HSE06": 0.33, "DD-PBE0": 0.38, "HISS": 0.76, "HSE06, relaxed": 0.34}, "barrier_eV": {"r²SCAN": 1.25, "HSE06": 1.52, "DD-PBE0": 1.57, "HISS": 1.99, "HSE06, relaxed": 1.52}, "barrier's_range_across_methods": {"eV": 0.74, "percent_of_their_mean": 47}, "zero-point_change_eV": -0.15, "rates": {"100 °C": {"prefactor_THz": 37000.0, "log10_of_the_rate_per_second": {"r²SCAN": -0.3, "HSE06": -4.0, "DD-PBE0": -4.6, "HISS": -10.3, "HSE06, relaxed": -3.9}, "range_in_decades": 10.0, "H's_rate_over_D's": 3.3}, "250 °C": {"prefactor_THz": 10000.0, "log10_of_the_rate_per_second": {"r²SCAN": 4.0, "HSE06": 1.3, "DD-PBE0": 0.9, "HISS": -3.1, "HSE06, relaxed": 1.4}, "range_in_decades": 7.1, "H's_rate_over_D's": 2.1}, "400 °C": {"prefactor_THz": 6100.0, "log10_of_the_rate_per_second": {"r²SCAN": 6.4, "HSE06": 4.4, "DD-PBE0": 4.0, "HISS": 0.9, "HSE06, relaxed": 4.4}, "range_in_decades": 5.5, "H's_rate_over_D's": 1.8}}, "notes": ["Its prefactor is unusually large, as the modes are much softer at the saddle. The harmonic rate may be too high, or another of its saddles may limit it."]}]}], "note_on_the_runs": "A run of rough relaxations has up to four, with the time of all and the steps of the longest.", "run_times": ["rough r²SCAN relaxations of a search, in our DFT code, 18 runs (162 atoms): 191 to 376 s each on 8 vCPUs (AMD EPYC).", "rough r²SCAN bands, with their saddles and descents, in our DFT code, 29 runs (162 atoms): 116 to 2,085 s each on 8 vCPUs (AMD EPYC, Intel Xeon).", "r²SCAN saddle search and single point, in our DFT code, 4 runs (162 atoms): 189 to 431 s each on 8 vCPUs (AMD EPYC, Intel Xeon).", "single points in HSE06, DD-PBE0, HISS, with the search for lower states, in our DFT code, 6 runs (162 atoms): 40 to 59 s each on one H100.", "HSE06 saddle search and single point, in our DFT code, 3 runs (162 atoms): 26 to 35 s each on one H100.", "r²SCAN relaxation and single point, in our DFT code, 3 runs (162 atoms): 154 to 351 s each on 8 vCPUs (AMD EPYC, Intel Xeon).", "HSE06 relaxation and single point, in our DFT code, 3 runs (162 atoms): 24 to 34 s each on one H100.", "the whole cell's rough r²SCAN force constants, by finite differences, in our DFT code, 5 runs (162 atoms): 174 to 208 s each on one H100.", "single points in r²SCAN, HSE06, DD-PBE0, HISS, with the search for lower states, in our DFT code, 3 runs (162 atoms): 39 to 43 s each on one H100."]}